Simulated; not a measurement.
{"material": "amorphous Ge₁₉S₈₁", "family": "chalcogenide glasses", "design": {"Ge": 19, "As": 0, "Sb": 0, "Si": 0, "Ga": 0, "chalcogens": {"S": 100}}, "nominal_atomic_percent": {"Ge": 19, "S": 81.0}, "method": "One small cell of this glass, which a learned potential quenched from the melt. r²SCAN-D3 in the DFT code relaxed the atoms without spin, in a cell whose volume the potential had set, and HSE06 was run on the result. A gap lies between a cell's highest filled and lowest empty levels at Γ. The gap without tail states leaves about four orbitals per hundred atoms out of each band. The formation energy is from the elements' crystals, with no correction. The quench is many orders of magnitude faster than any real melt's, and the glass has no hydrogen or pores, so a deposited film may be denser or lighter. This composition may crystallise or unmix when it is really melted. In tests r²SCAN-D3 lowered the potential's resting cells by 20 to 75 meV/atom, so the potential's structures are approximate.", "check_against_measurements": "None of these values has been checked against measurements.", "atoms_in_the_cell": {"Ge": 15, "S": 64}, "shows_crystalline_order": false, "formation_energy_ev_per_atom": -0.129, "r2scan_gap_ev": 1.951, "r2scan_gap_without_tail_states_ev": 2.452, "hse06_gap_ev": 2.702, "hse06_gap_without_tail_states_ev": 3.207, "relaxation": {"converged": true, "steps": 19, "energy_change_ev": -2.352, "largest_force_left_ev_per_angstrom": 0.047}, "structure_from_the_learned_potential": {"cubic_cell_side_angstrom": 13.239, "positions_angstrom": {"Ge": [[6.997, 2.497, 4.028], [13.026, 12.776, 0.339], [4.787, 9.263, 2.383], [1.606, 13.196, 3.252], [0.417, 6.13, 6.144], [1.608, 7.52, 3.322], [10.615, 10.793, 12.379], [11.392, 9.091, 10.068], [5.011, 12.921, 2.839], [12.5, 5.918, 10.38], [8.077, 8.448, 3.826], [7.32, 9.957, 7.083], [0.974, 6.197, 0.067], [3.01, 11.487, 0.643], [5.043, 11.09, 9.524]], "S": [[10.213, 8.345, 3.105], [5.276, 3.118, 5.349], [2.54, 9.507, 8.046], [0.136, 1.013, 1.972], [10.674, 3.382, 2.294], [5.623, 11.379, 7.377], [7.779, 2.93, 0.833], [8.905, 2.854, 5.198], [2.154, 6.249, 7.604], [0.731, 8.024, 1.334], [12.647, 8.113, 5.953], [2.472, 6.597, 11.674], [12.931, 2.658, 9.962], [0.733, 13.018, 5.326], [4.15, 6.052, 12.758], [9.64, 3.703, 0.553], [13.104, 2.369, 12.016], [11.822, 11.227, 10.548], [6.91, 4.0, 2.36], [4.818, 12.797, 0.622], [3.001, 1.466, 6.97], [4.06, 12.99, 10.249], [5.676, 1.061, 10.217], [12.166, 5.719, 12.562], [10.694, 5.959, 7.525], [10.272, 9.006, 8.109], [4.809, 10.945, 3.893], [6.15, 7.115, 5.998], [8.122, 10.312, 5.029], [7.032, 4.142, 8.223], [3.84, 7.507, 3.412], [3.577, 9.423, 9.822], [3.909, 9.476, 0.316], [6.622, 10.443, 10.995], [10.126, 6.622, 2.017], [7.807, 6.527, 4.951], [12.058, 4.657, 6.77], [0.047, 7.932, 9.881], [8.564, 1.628, 6.812], [2.441, 12.793, 6.431], [3.687, 4.237, 0.327], [1.784, 11.111, 2.499], [0.741, 4.372, 9.644], [7.863, 12.091, 11.024], [1.838, 4.44, 1.207], [11.741, 0.837, 12.261], [8.833, 12.108, 12.807], [1.061, 5.503, 4.11], [4.691, 2.894, 10.116], [10.088, 8.68, 11.843], [6.887, 8.602, 1.929], [11.843, 10.996, 0.992], [6.247, 4.205, 10.124], [10.442, 5.609, 9.529], [3.445, 1.199, 3.322], [8.626, 2.816, 8.449], [10.484, 5.118, 3.429], [1.564, 12.159, 12.326], [7.075, 0.36, 3.381], [5.028, 1.473, 6.533], [9.04, 10.633, 8.376], [3.129, 7.929, 6.926], [6.832, 7.884, 7.784], [0.635, 9.107, 4.616]]}}, "structure_relaxed_by_dft": {"cubic_cell_side_angstrom": 13.239, "positions_angstrom": {"Ge": [[6.451, 2.452, 4.208], [12.914, 12.925, 0.426], [4.76, 9.325, 2.172], [1.288, 13.212, 3.465], [0.819, 5.965, 6.282], [2.072, 7.294, 3.441], [10.678, 10.781, 12.326], [11.506, 9.303, 9.897], [4.716, 12.782, 3.198], [12.721, 6.085, 10.358], [8.036, 8.682, 3.434], [7.686, 10.137, 6.92], [1.022, 6.137, 0.25], [2.852, 11.72, 0.729], [5.357, 11.005, 9.415]], "S": [[10.169, 8.424, 2.74], [4.967, 3.319, 5.659], [2.97, 9.24, 7.755], [13.073, 1.058, 2.191], [10.304, 3.65, 1.6], [5.958, 11.524, 7.336], [7.223, 2.33, 0.978], [8.56, 2.812, 4.918], [2.271, 5.926, 8.027], [0.58, 7.631, 1.831], [13.161, 7.963, 5.813], [2.52, 6.636, 11.868], [12.627, 2.773, 10.119], [0.377, 13.1, 5.523], [4.073, 5.442, 12.546], [8.666, 3.598, 0.31], [12.237, 2.714, 12.23], [11.869, 11.41, 10.539], [5.959, 3.387, 2.233], [4.742, 12.89, 0.986], [2.648, 1.522, 7.419], [4.626, 12.783, 10.578], [6.185, 0.883, 10.747], [12.255, 6.054, 12.527], [11.027, 6.09, 7.438], [10.787, 9.439, 7.77], [4.517, 10.67, 3.95], [6.267, 7.41, 5.875], [8.114, 10.469, 4.742], [7.344, 4.385, 8.55], [4.232, 7.282, 2.908], [3.511, 9.738, 9.683], [3.584, 9.665, 0.282], [7.034, 9.991, 10.501], [9.929, 6.786, 1.585], [7.59, 6.738, 4.461], [12.253, 4.65, 6.603], [0.161, 8.115, 9.696], [8.372, 1.778, 6.722], [1.994, 12.878, 6.763], [3.116, 3.689, 12.919], [1.567, 11.243, 2.5], [0.778, 4.21, 9.959], [8.156, 11.725, 10.738], [1.866, 4.288, 1.225], [11.392, 0.894, 12.496], [8.729, 11.852, 12.685], [1.889, 5.305, 4.447], [5.108, 2.711, 10.458], [10.167, 8.726, 11.603], [6.89, 9.136, 1.551], [11.877, 11.003, 0.951], [6.674, 3.981, 10.462], [10.706, 5.678, 9.432], [3.185, 1.036, 3.82], [8.935, 3.118, 8.144], [9.95, 5.122, 2.94], [1.56, 12.68, 12.446], [6.617, 0.236, 4.076], [4.63, 1.818, 7.06], [9.514, 11.055, 7.842], [3.642, 7.343, 7.413], [7.359, 8.012, 7.52], [1.538, 8.885, 4.928]]}}, "run_times": ["a learned potential's quench at 0.5 K/ps in LAMMPS, 4 melts to a run, 4 runs (400 atoms): 5,924 to 6,068 s each on 4 vCPUs (AMD EPYC).", "a learned potential's quench of 6 small cells in LAMMPS (79 atoms): 256 s on 4 vCPUs (AMD EPYC).", "r²SCAN-D3 relaxation, 6 runs (79 atoms): 80 to 220 s each on 16 vCPUs (AMD EPYC, Intel Xeon).", "r²SCAN-D3 single point, 6 runs (79 atoms): 7 to 14 s each on 16 vCPUs (AMD EPYC, Intel Xeon).", "HSE06 single point, 6 runs (79 atoms): 17 to 68 s each on 16 vCPUs (AMD EPYC, Intel Xeon)."]}